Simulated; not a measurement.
{"formula": "Sc8AgTe3", "space_group": "Pm", "property": "magnetic ground state among collinear orders", "method": {"name": "r²SCAN", "program": "dft", "known_error": "On metals with no moment on V to Ni or in an f shell in our tests, it told rightly whether a magnet has a net moment or is an antiferromagnet in 4 of 7, gave moments to 7 of 18 that have no magnetic order, and made weak magnets' moments several times too large. Its competing phases and elements may have used any of our builds. Put on one zero, their energies agreed within 0.13 meV per atom in nine of ten, but about one magnetic run in fifty ended in another state."}, "notes": ["The moments are spins alone, and a site's is that within a sphere whose radius is about 0.4 of its atom's shortest bond.", "A label such as Sc1 counts that element's sites, in the structure's order.", "The values with spin–orbit coupling rest on a further run, with no atom moved and the spins started along c. All the others leave it out."], "caution": "Some of these results are doubtful; see the notes after them.", "values": {"magnetic_order": "ferrimagnetic", "kind_of_order_is_decided_in_this_method": false, "net_moment_μB_per_formula_unit": 0.13, "magnetisation_T": 0.005, "site_moments_μB": {"Sc1": 0.05, "Sc2": -0.03, "Sc4": -0.03, "Sc5": 0.03, "Sc9": 0.03, "Sc14": -0.05, "Sc15": 0.06, "Sc19": 0.09, "Sc20": -0.04, "Sc23": 0.04}, "spin_polarisation_at_fermi_level_percent": -1, "with_spin_orbit": {"net_spin_moment_μB_per_formula_unit": 0.06}, "without_it_on_the_same_k_points": {"net_spin_moment_μB_per_formula_unit": 0.07}, "list_of_orders": [{"order": "parallel spins", "energy_meV_per_magnetic_atom": 0}, {"order": "no moments", "energy_meV_per_magnetic_atom": 0.9}]}, "structure": {"cell": {"a": 10.762, "b": 3.89, "c": 20.3, "beta": 90.27}, "sites": [["Sc", "1a", 0, 0, 0], ["Sc", "1a", 0.0049, 0, 0.5001], ["Sc", "1a", 0.1427, 0, 0.7622], ["Sc", "1a", 0.2801, 0, 0.1062], ["Sc", "1a", 0.317, 0, 0.9068], ["Sc", "1a", 0.3642, 0, 0.3019], ["Sc", "1a", 0.4303, 0, 0.6622], ["Sc", "1a", 0.588, 0, 0.1612], ["Sc", "1a", 0.6258, 0, 0.797], ["Sc", "1a", 0.6867, 0, 0.4069], ["Sc", "1a", 0.7181, 0, 0.6073], ["Sc", "1a", 0.8591, 0, 0.2605], ["Sc", "1b", 0.0732, 0.5, 0.8768], ["Sc", "1b", 0.1234, 0.5, 0.2418], ["Sc", "1b", 0.187, 0.5, 0.6317], ["Sc", "1b", 0.2172, 0.5, 0.4304], ["Sc", "1b", 0.3601, 0.5, 0.7767], ["Sc", "1b", 0.4987, 0.5, 0.04], ["Sc", "1b", 0.5054, 0.5, 0.5388], ["Sc", "1b", 0.6426, 0.5, 0.2776], ["Sc", "1b", 0.7853, 0.5, 0.9307], ["Sc", "1b", 0.8161, 0.5, 0.1317], ["Sc", "1b", 0.8767, 0.5, 0.7416], ["Sc", "1b", 0.9255, 0.5, 0.3766], ["Ag", "1a", 0.1071, 0, 0.3473], ["Ag", "1a", 0.8894, 0, 0.8462], ["Ag", "1b", 0.6137, 0.5, 0.6921], ["Te", "1a", 0.0241, 0, 0.1441], ["Te", "1a", 0.2898, 0, 0.5346], ["Te", "1a", 0.7153, 0, 0.0338], ["Te", "1a", 0.981, 0, 0.6436], ["Te", "1b", 0.214, 0.5, 0.0037], ["Te", "1b", 0.3925, 0.5, 0.1945], ["Te", "1b", 0.4805, 0.5, 0.3948], ["Te", "1b", 0.5224, 0.5, 0.8955], ["Te", "1b", 0.7898, 0.5, 0.5038]], "relaxed_in": "r²SCAN", "starting_structure": "a guess, made by putting other elements into another crystal's structure, and relaxing or resizing it with learned potentials"}, "ground_state": {"method": "r²SCAN", "program": "dft", "energy_above_hull_meV_per_atom": 6}, "notes_on_the_results": {"notes": ["By their coarse meshes of k-points, the list's energies can be several meV off.", "The polarisation is averaged over about 0.1 eV, and is negative since it favours the minority spin.", "The magnetic order is undecided, since the lowest states are too close to rank with confidence. The values are for one of them. Spins are parallel out to 3.92 Å, and opposed in all of the Sc1–Sc14 pairs at 5.44 Å and in none of the Sc15–Sc19 pairs at 5.52 Å. DFT often gives a metal weak moments that the real one lacks, so this one's may not be real.", "No state is clearly lower than this one, of those found from 13 collinear starts. The list's distances and energies, per magnetic atom, are from rougher runs with fewer k-points, on the structure relaxed from parallel spins. With the full k-points, and relaxed only where that promised a gain, the best other state whose large spins aren't parallel lies 0.6 meV per magnetic atom higher. One rougher run, whose opposed spins are slight within the atomic spheres, ended 0.4 meV per magnetic atom below parallel spins, and isn't counted among the other states. The atoms that count as magnetic here are 1/6 of the Sc."]}}